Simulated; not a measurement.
{"material": "P6₃/mmc Zn(0001) on P2₁/c LaTaO₄(001)", "family": "metals on semiconductors and insulators", "design": {"substrate": "LaTaO4", "film": "Zn", "fit": 1}, "method": "One abrupt interface between two stoichiometric slabs in vacuum, at 0 K, with the film strained to the substrate. Indices are on the axes of each space group's standard setting. Each crystal was relaxed beforehand in r²SCAN+rVV10 in VASP. The learned potential PET-MAD ranked its faces and endings, and with D3 chose the arrangement, and but for magnetic metals and some other magnets set the film's thinning and inner displacements and each slab's far face, which DFT holds as they are. r²SCAN+rVV10 in our DFT code (PAW, 480 eV, dipole correction) relaxed up to 6 Å on each side of the interface, and the same atoms of each slab alone, for up to three pairs of endings. The values are those of the pair with the highest work of separation less the cost of its two cuts, which is the potential's less what the bare slabs gain in DFT. Band edges are those of the unstrained bulk crystals in HSE06, plus any spin–orbit shift from r²SCAN in VASP, lined up by the atoms' potentials in each slab's middle, and followed to the interface along any field there.", "check_against_measurements": {"summary": "The barriers were compared with published measurements on 249 pairs, whatever face was measured and with a pair's two barriers related by its measured gap, and were 0.45 eV off for electrons and 0.53 for holes (root mean square), with the largest misses on wide gaps. Their differences between two substrates under one metal beat predicting none, though for electrons only narrowly without the gaps of over 5 eV, but those between two metals on one substrate didn't: they were 0.44 eV off against 0.38, though 70% of those measured at 0.2 eV or more had the right sign. The works were compared with those of 62 pairs, mostly from liquid drops on ceramics or glass and then raised by 28% (the median by which the solid metals' calculated surface energies exceed their liquids' measured surface tensions), and were 0.76 J/m² too high on average, most of all on nitrides, SiC and diamond, and their differences were worse than predicting none (1.04 against 0.54 J/m²). The dipole is unchecked. Where two metals' barriers were calculated to differ by 0.65 eV or more, the measured difference was typically a third of that, so a ranking of metals is the calculation's, and may not hold in real contacts. The 25 electron barriers that were calculated at 0.6 eV or less, with 1.5 eV or more for holes, were 0.5 eV too low on average. About a fifth of the library was added after this comparison: most of its magnets, ordered alloys and semimetals, every crystal of over 24 atoms, and those with Pr, Nd or a noble gas. Eleven electron barriers with those metals, seven of them Cr's, were then 0.77 eV off, or 0.43 without Cr on BN, which was 2.2 eV too low. Three more were stopped unfinished.", "properties": {"electron barrier": {"bar": "missed, with an error in a change of substrate of 0.63 eV, against a bar of 0.40 and 1.31 for predicting no change", "least_change_taken_as_resolved": "0.65 eV"}, "hole barrier": {"bar": "missed, with an error in a change of substrate of 0.80 eV, against a bar of 0.40 and 1.71 for predicting no change", "least_change_taken_as_resolved": "0.8 eV"}}, "failed": {"a barrier's change between two metals on one substrate": "an error of 0.44 eV, against a bar of 0.40 and 0.38 for predicting no change", "work of separation": "an error in a change of 1.04 J/m², against a bar of 0.45 and 0.54 for predicting no change"}}, "warnings": ["Nothing tests how far the two crystals would react in time, or whether this interface could be grown. Other faces, endings or oxygen contents can give very different values."], "caution": "Some of these results are doubtful; see the notes after them.", "substrate": {"formula": "LaTaO4", "space_group": "P2_1/c", "lattice_lengths_A": [7.617, 5.561, 7.799], "face": "(001)", "cells_in_the_ending": 1, "outer_planes_before_relaxing": "O, La at 0.3 Å, O₂ at 0.8 Å, TaO at 1.2 Å", "on_the_relaxed_bare_face": "each element's outermost atom lies at a depth of 0.0 Å for O, 0.4 Å for La and 1.3 Å for Ta", "hse06_gap_eV": 5.0, "r2scan_rvv10_gap_without_spin_orbit_coupling_eV": 3.98, "spin_orbit_coupling_included": true, "bare_ionisation_energy_eV": 6.78, "bare_electron_affinity_eV": 1.78}, "film": {"formula": "Zn", "space_group": "P6_3/mmc", "lattice_lengths_A": [2.628, 2.628, 4.727], "face": "(0001)", "cells_in_the_ending": 1, "outer_planes_before_relaxing": "Zn, Zn at 2.4 Å", "note": "The lattice lengths are the unstrained crystal's, and the bare levels the strained film's.", "bare_work_function_eV": 4.23}, "fit": "14 cells of Zn(0001) on 2 of LaTaO₄(001), with [10-10] along [1-10], in 84.7 Å² and 190 atoms; the film is strained by +4.8% and −3.4% in the plane and −1.9% along its normal", "values": {"electron_barrier_eV": 0.94, "hole_barrier_eV": 4.06, "work_of_separation_J_per_m2": 0.66, "shortest_distance_across_A": 2.04, "interface_dipole_eV": 1.51}, "standard_errors": {}, "definitions": {"electron_barrier_eV": "The substrate's conduction edge less the Fermi level.", "hole_barrier_eV": "The Fermi level less the substrate's valence edge.", "work_of_separation_J_per_m2": "The energy to part the interface into two relaxed slabs, with the film still strained.", "shortest_distance_across_A": "The shortest distance between an atom of the substrate and one of the film.", "interface_dipole_eV": "How far joining raises the film's levels against the substrate's, from where a common vacuum level puts them."}, "search": ["the learned potential PET-MAD, with D3's dispersion, relaxed 32 placings, and has a work of separation of 0.71 J/m² for this one", "LaTaO₄ ends, before relaxing and in one cell of its face, in O, La at 0.3 Å, O₂ at 0.8 Å, TaO at 1.2 Å", "Zn ends, before relaxing and in one cell of its face, in Zn, Zn at 2.4 Å"], "other_endings": [], "bonding": "shortest distance across 2.04 Å (Zn–O, the film's atom first); contacts within 1.17 times their covalent radii and 0.7 Å of both atoms' shortest: Zn–O 3.5 per nm² at 2.04–2.08 Å, Zn–La 7.1 per nm² at 3.13–3.76 Å", "structure": {"cell_A": [[5.561, 7.617, 0.0], [-5.561, 7.617, 0.0], [0.0, 0.0, 43.2]], "symbols": "O La O O Ta O O Ta O O La O O La O O Ta O O Ta O O La O O La O O Ta O O Ta O O La O O La O O Ta O O Ta O O La O O La O O Ta O O Ta O O La O O La O O Ta O O Ta O O La O O La O O Ta O O Ta O O La O O La O O Ta O O Ta O O La O O La O O Ta O O Ta O O La O O La O O Ta O O Ta O O La O Zn Zn Zn Zn Zn Zn Zn Zn Zn Zn Zn Zn Zn Zn Zn Zn Zn Zn Zn Zn Zn Zn Zn Zn Zn Zn Zn Zn Zn Zn Zn Zn Zn Zn Zn Zn Zn Zn Zn Zn Zn Zn Zn Zn Zn Zn Zn Zn Zn Zn Zn Zn Zn Zn Zn Zn Zn Zn Zn Zn Zn Zn Zn Zn Zn Zn Zn Zn Zn Zn", "substrate_atoms": 120, "positions_from_the_learned_potential_A": [[-0.89, 13.83, 6.62], [1.23, 5.05, 7.0], [-2.9, 10.38, 7.18], [0.16, 3.07, 7.48], [-4.17, 9.22, 7.91], [2.25, 7.52, 7.56], [-0.43, 8.39, 8.42], [4.12, 6.75, 8.29], [2.81, 5.23, 8.68], [-0.05, 13.13, 8.94], [-1.47, 10.88, 9.17], [-3.57, 9.49, 9.65], [3.74, 7.11, 10.43], [1.54, 5.93, 10.74], [0.05, 3.44, 11.02], [2.68, 3.9, 11.29], [1.48, 2.32, 11.6], [-5.05, 8.26, 11.62], [-2.31, 9.2, 12.23], [4.26, 7.52, 12.3], [-0.09, 13.55, 12.54], [2.84, 6.33, 12.78], [-1.27, 11.58, 13.09], [0.92, 2.68, 13.43], [-0.92, 7.92, 14.22], [1.27, 6.64, 14.56], [2.73, 4.27, 14.87], [0.09, 4.67, 15.11], [1.3, 3.08, 15.35], [-3.25, 9.02, 15.42], [-0.47, 9.97, 16.05], [-1.48, 8.29, 16.12], [2.87, 6.71, 16.36], [-0.06, 14.72, 16.6], [-1.51, 12.35, 16.91], [1.86, 3.46, 17.25], [-1.86, 8.69, 18.04], [1.51, 7.41, 18.38], [0.06, 5.04, 18.69], [2.69, 5.44, 18.93], [1.48, 3.85, 19.18], [0.47, 2.18, 19.25], [-2.29, 10.74, 19.88], [-1.31, 9.06, 19.87], [-0.09, 15.1, 20.19], [-2.73, 7.93, 20.46], [-1.24, 13.11, 20.75], [0.9, 4.22, 21.05], [-0.81, 9.51, 21.84], [-4.23, 8.13, 22.33], [2.7, 5.81, 22.52], [0.06, 6.21, 22.69], [1.29, 4.59, 23.03], [-3.2, 10.61, 23.05], [-0.51, 11.51, 23.9], [-1.37, 9.78, 23.59], [-2.59, 8.31, 23.98], [-0.07, 8.63, 24.27], [3.94, 6.21, 24.57], [1.7, 5.13, 24.82], [-0.89, 6.21, 6.62], [1.23, 12.66, 7.0], [2.66, 10.38, 7.18], [0.16, 10.69, 7.48], [1.4, 9.22, 7.91], [-3.31, 7.52, 7.56], [-0.43, 0.77, 8.42], [-1.44, 6.75, 8.29], [-2.75, 5.23, 8.68], [-0.05, 5.52, 8.94], [-1.47, 3.27, 9.17], [1.99, 9.49, 9.65], [-1.82, 7.11, 10.43], [-4.02, 5.93, 10.74], [0.05, 11.06, 11.02], [2.68, 11.52, 11.29], [1.48, 9.94, 11.6], [0.51, 8.26, 11.62], [3.25, 9.2, 12.23], [-1.3, 7.52, 12.3], [-0.09, 5.93, 12.54], [-2.73, 6.33, 12.78], [-1.27, 3.96, 13.09], [0.92, 10.3, 13.43], [4.64, 7.92, 14.22], [-4.29, 6.64, 14.56], [-2.84, 4.27, 14.87], [0.09, 12.28, 15.11], [1.3, 10.7, 15.35], [2.31, 9.02, 15.42], [-0.47, 2.35, 16.05], [4.08, 8.29, 16.12], [-2.69, 6.71, 16.36], [-0.06, 7.1, 16.6], [-1.51, 4.73, 16.91], [1.86, 11.07, 17.25], [3.7, 8.69, 18.04], [-4.05, 7.41, 18.38], [0.06, 12.66, 18.69], [-2.87, 5.44, 18.93], [1.48, 11.47, 19.18], [0.47, 9.79, 19.25], [3.27, 10.72, 19.89], [4.26, 9.05, 19.86], [-0.11, 7.5, 20.17], [2.86, 7.89, 20.44], [-1.27, 5.49, 20.74], [0.94, 11.88, 21.07], [-0.81, 1.82, 21.86], [1.33, 8.14, 22.29], [-2.87, 5.88, 22.49], [0.03, 13.82, 22.85], [1.33, 12.27, 23.11], [2.35, 10.6, 23.08], [-0.58, 3.94, 23.73], [-1.41, 2.19, 23.57], [3.04, 8.25, 23.94], [0.0, 1.27, 24.45], [-1.44, 6.36, 24.49], [-3.6, 5.13, 24.83], [0.58, 1.6, 36.58], [5.23, 7.92, 34.23], [0.6, 1.6, 31.96], [5.25, 7.97, 29.7], [0.56, 1.53, 26.39], [0.19, 14.12, 36.58], [-0.73, 12.82, 34.23], [0.2, 14.11, 31.96], [-0.73, 12.81, 29.76], [0.17, 14.11, 27.5], [3.36, 5.41, 36.58], [2.45, 4.12, 34.23], [3.38, 5.41, 31.96], [2.41, 4.05, 29.7], [3.3, 5.38, 27.64], [-2.6, 10.31, 36.58], [-3.51, 9.01, 34.23], [-2.58, 10.3, 31.96], [-3.52, 9.02, 29.68], [-2.78, 10.27, 27.35], [-2.99, 7.59, 36.58], [-3.9, 6.29, 34.23], [-2.98, 7.58, 31.96], [-3.89, 6.28, 29.64], [-3.06, 7.6, 27.41], [-3.39, 4.87, 36.58], [1.26, 11.19, 34.23], [-3.38, 4.86, 31.96], [1.26, 11.22, 29.64], [-3.48, 4.81, 26.79], [-0.21, 11.4, 36.58], [-1.12, 10.1, 34.23], [-0.2, 11.39, 31.96], [-1.13, 10.1, 29.65], [-0.29, 11.4, 27.31], [-0.61, 8.68, 36.58], [-1.52, 7.38, 34.23], [-0.6, 8.67, 31.96], [-1.51, 7.39, 29.71], [-0.65, 8.71, 27.26], [-1.01, 5.95, 36.58], [-1.92, 4.66, 34.23], [-0.99, 5.95, 31.96], [-1.93, 4.62, 29.68], [-1.01, 5.89, 27.57], [-1.4, 3.23, 36.58], [3.25, 9.56, 34.23], [-1.39, 3.23, 31.96], [3.25, 9.6, 29.66], [-1.36, 3.26, 27.28], [3.76, 8.13, 36.58], [2.85, 6.84, 34.23], [3.77, 8.13, 31.96], [2.84, 6.88, 29.75], [3.79, 8.18, 27.43], [1.77, 9.76, 36.58], [0.86, 8.47, 34.23], [1.79, 9.76, 31.96], [0.85, 8.51, 29.67], [1.76, 9.8, 27.3], [1.38, 7.04, 36.58], [0.47, 5.75, 34.23], [1.39, 7.04, 31.96], [0.48, 5.71, 29.7], [1.37, 7.1, 27.39], [0.98, 4.32, 36.58], [0.07, 3.03, 34.23], [0.99, 4.32, 31.96], [0.07, 3.01, 29.58], [1.04, 4.44, 26.61]], "relaxed_positions_A": [[-0.89, 13.83, 6.62], [1.23, 5.05, 7.0], [-2.9, 10.38, 7.18], [0.16, 3.07, 7.48], [-4.17, 9.22, 7.91], [2.25, 7.52, 7.56], [-0.43, 8.39, 8.42], [4.12, 6.75, 8.29], [2.81, 5.23, 8.68], [-0.05, 13.13, 8.94], [-1.47, 10.88, 9.17], [-3.57, 9.49, 9.65], [3.74, 7.11, 10.43], [1.54, 5.93, 10.74], [0.05, 3.44, 11.02], [2.68, 3.9, 11.29], [1.48, 2.32, 11.6], [-5.05, 8.26, 11.62], [-2.31, 9.2, 12.23], [4.26, 7.52, 12.3], [-0.09, 13.55, 12.54], [2.84, 6.33, 12.78], [-1.27, 11.58, 13.09], [0.92, 2.68, 13.43], [-0.92, 7.92, 14.22], [1.27, 6.64, 14.56], [2.73, 4.27, 14.87], [0.09, 4.67, 15.11], [1.3, 3.08, 15.35], [-3.25, 9.02, 15.42], [-0.47, 9.97, 16.05], [-1.48, 8.29, 16.12], [2.87, 6.71, 16.36], [-0.06, 14.72, 16.6], [-1.51, 12.35, 16.91], [1.86, 3.46, 17.25], [-1.86, 8.69, 18.04], [1.51, 7.41, 18.38], [0.06, 5.04, 18.69], [2.69, 5.44, 18.93], [1.48, 3.85, 19.18], [0.47, 2.18, 19.25], [-2.28, 10.75, 19.86], [-1.3, 9.05, 19.89], [-0.09, 15.09, 20.19], [-2.74, 7.93, 20.46], [-1.24, 13.09, 20.76], [0.9, 4.2, 21.04], [-0.81, 9.51, 21.84], [-4.24, 8.11, 22.34], [2.69, 5.8, 22.52], [0.05, 6.2, 22.68], [1.28, 4.58, 23.04], [-3.2, 10.59, 23.03], [-0.51, 11.49, 23.89], [-1.38, 9.76, 23.6], [-2.6, 8.3, 24.0], [-0.07, 8.61, 24.26], [3.93, 6.19, 24.57], [1.68, 5.09, 24.82], [-0.89, 6.21, 6.62], [1.23, 12.66, 7.0], [2.66, 10.38, 7.18], [0.16, 10.69, 7.48], [1.4, 9.22, 7.91], [-3.31, 7.52, 7.56], [-0.43, 0.77, 8.42], [-1.44, 6.75, 8.29], [-2.75, 5.23, 8.68], [-0.05, 5.52, 8.94], [-1.47, 3.27, 9.17], [1.99, 9.49, 9.65], [-1.82, 7.11, 10.43], [-4.02, 5.93, 10.74], [0.05, 11.06, 11.02], [2.68, 11.52, 11.29], [1.48, 9.94, 11.6], [0.51, 8.26, 11.62], [3.25, 9.2, 12.23], [-1.3, 7.52, 12.3], [-0.09, 5.93, 12.54], [-2.73, 6.33, 12.78], [-1.27, 3.96, 13.09], [0.92, 10.3, 13.43], [4.64, 7.92, 14.22], [-4.29, 6.64, 14.56], [-2.84, 4.27, 14.87], [0.09, 12.28, 15.11], [1.3, 10.7, 15.35], [2.31, 9.02, 15.42], [-0.47, 2.35, 16.05], [4.08, 8.29, 16.12], [-2.69, 6.71, 16.36], [-0.06, 7.1, 16.6], [-1.51, 4.73, 16.91], [1.86, 11.07, 17.25], [3.7, 8.69, 18.04], [-4.05, 7.41, 18.38], [0.06, 12.66, 18.69], [-2.87, 5.44, 18.93], [1.48, 11.47, 19.18], [0.47, 9.79, 19.25], [3.28, 10.72, 19.88], [4.27, 9.04, 19.88], [-0.11, 7.48, 20.16], [2.85, 7.9, 20.44], [-1.27, 5.48, 20.74], [0.94, 11.87, 21.06], [-0.81, 1.82, 21.86], [1.32, 8.12, 22.29], [-2.88, 5.87, 22.5], [0.03, 13.8, 22.85], [1.34, 12.25, 23.13], [2.34, 10.57, 23.07], [-0.59, 3.94, 23.71], [-1.41, 2.17, 23.58], [3.05, 8.23, 23.94], [0.01, 1.26, 24.44], [-1.44, 6.34, 24.48], [-3.6, 5.08, 24.84], [0.55, 1.61, 36.57], [5.2, 7.94, 34.22], [0.56, 1.61, 31.95], [5.24, 7.98, 29.71], [0.53, 1.54, 26.44], [0.15, 14.13, 36.57], [-0.76, 12.83, 34.22], [0.16, 14.12, 31.95], [-0.72, 12.83, 29.75], [0.16, 14.13, 27.47], [3.33, 5.42, 36.57], [2.42, 4.13, 34.22], [3.34, 5.42, 31.95], [2.4, 4.08, 29.71], [3.28, 5.38, 27.63], [-2.63, 10.32, 36.57], [-3.54, 9.02, 34.22], [-2.62, 10.32, 31.95], [-3.53, 9.04, 29.67], [-2.75, 10.28, 27.33], [-3.03, 7.6, 36.57], [-3.94, 6.3, 34.22], [-3.01, 7.6, 31.95], [-3.9, 6.3, 29.66], [-3.05, 7.61, 27.39], [-3.43, 4.88, 36.57], [1.22, 11.2, 34.22], [-3.41, 4.87, 31.95], [1.26, 11.23, 29.66], [-3.46, 4.84, 26.86], [-0.25, 11.41, 36.57], [-1.16, 10.11, 34.22], [-0.23, 11.4, 31.95], [-1.13, 10.13, 29.68], [-0.28, 11.41, 27.33], [-0.64, 8.69, 36.57], [-1.56, 7.39, 34.22], [-0.63, 8.68, 31.95], [-1.53, 7.42, 29.72], [-0.65, 8.72, 27.29], [-1.04, 5.97, 36.57], [-1.95, 4.67, 34.22], [-1.03, 5.96, 31.95], [-1.93, 4.66, 29.69], [-1.02, 5.92, 27.56], [-1.44, 3.25, 36.57], [3.21, 9.57, 34.22], [-1.43, 3.24, 31.95], [3.24, 9.61, 29.67], [-1.34, 3.27, 27.29], [3.72, 8.14, 36.57], [2.81, 6.85, 34.22], [3.74, 8.14, 31.95], [2.84, 6.89, 29.74], [3.79, 8.2, 27.43], [1.74, 9.78, 36.57], [0.83, 8.48, 34.22], [1.75, 9.77, 31.95], [0.86, 8.52, 29.69], [1.76, 9.8, 27.29], [1.34, 7.05, 36.57], [0.43, 5.76, 34.22], [1.36, 7.05, 31.95], [0.49, 5.75, 29.7], [1.37, 7.11, 27.38], [0.94, 4.33, 36.57], [0.03, 3.04, 34.22], [0.96, 4.33, 31.95], [0.06, 3.04, 29.66], [1.03, 4.44, 26.66]], "largest_force_eV_per_A": 0.01}, "notes_on_the_results": {"known_limit": "Against measurements of liquid metals on crystals with a gap, this method's works of separation did worse than predicting no change. They are those of ideal, clean faces, and can be many times the measured ones, above all on diamond, SiC and nitrides. "}, "run_times": ["structure search with the learned potential PET-MAD and D3 (190 atoms): 285 s on 16 vCPUs (Intel Xeon).", "r²SCAN+rVV10 potentials and edges of a bulk crystal in our DFT code (24 atoms): 8 s on 16 vCPUs (AMD EPYC).", "HSE06 band edges of a bulk crystal in our DFT code (24 atoms): 14 s on 60 vCPUs (AMD EPYC).", "r²SCAN+rVV10 relaxation of a slab in our DFT code, 3 runs (70 to 190 atoms): 27 to 519 s each on 16 vCPUs (AMD EPYC, Intel Xeon).", "r²SCAN+rVV10 single point of a slab in our DFT code (190 atoms): 284 s on 60 vCPUs (Intel Xeon).", "r²SCAN+rVV10 single point of a slab in our DFT code, 2 runs (70 to 120 atoms): 29 to 118 s each on 16 vCPUs (AMD EPYC)."]}